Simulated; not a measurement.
{"material": "Pmn2₁ Te₂SO₇(110) on Pnma GeS(100)", "family": "junctions of semiconductors and insulators", "design": {"substrate": "GeS", "film": "Te2SO7", "fit": 1}, "method": "One abrupt interface between two stoichiometric slabs in vacuum, at 0 K, with the film strained to the substrate. Indices are on the axes of each space group's standard setting. Each crystal was relaxed beforehand in r²SCAN+rVV10 in VASP. The learned potential PET-MAD ranked its faces and endings, and with D3 chose the arrangement, and but for magnetic metals and some other magnets set the film's thinning and inner displacements and each slab's far face, which DFT holds as they are. r²SCAN+rVV10 in our DFT code (PAW, 480 eV, dipole correction) relaxed up to 6 Å on each side of the interface, and the same atoms of each slab alone, for up to three pairs of endings. The values are those of the pair with the highest work of separation less the cost of its two cuts, which is the potential's less what the bare slabs gain in DFT. Band edges are those of the unstrained bulk crystals in HSE06, plus any spin–orbit shift from r²SCAN in VASP, lined up by the atoms' potentials in each slab's middle, and followed to the interface along any field there.", "check_against_measurements": {"summary": "The valence offsets were compared with published measurements on 103 pairs, whatever face was measured, and the conduction offsets on 40, many of them derived from measured gaps. They were 0.91 and 0.93 eV off (root mean square). Half of the valence offsets were within 0.38 eV, but 19 missed by over 1 eV, and the worst by 3.9 eV. Sorted afterwards, those with a face that is said to be made neutral by a partly filled plane, or with a warning of a field, did no better than predicting no change, and those with a gap of over 6 eV were about 1.2 eV off. The work and the dipole are unchecked. About a fifth of the library was added after this comparison: most of its magnets, ordered alloys and semimetals, every crystal of over 24 atoms, and those with Pr, Nd or a noble gas.", "properties": {"valence offset": {"bar": "missed, with a mean error in a change of 0.92 eV, against a bar of 0.35 and 1.76 for predicting no change", "least_change_taken_as_resolved": "0.95 eV"}, "conduction offset": {"bar": "missed, with a mean error in a change of 0.70 eV, against a bar of 0.35 and 1.42 for predicting no change", "least_change_taken_as_resolved": "0.95 eV"}}}, "warnings": ["Nothing tests how far the two crystals would react in time, or whether this interface could be grown. Other faces, endings or oxygen contents can give very different values."], "caution": "Some of these results are doubtful; see the notes after them.", "substrate": {"formula": "GeS", "space_group": "Pnma", "lattice_lengths_A": [10.519, 3.602, 4.409], "face": "(100)", "cells_in_the_ending": 1, "outer_planes_before_relaxing": "GeS, GeS at 2.5 Å", "on_the_relaxed_bare_face": "each element's outermost atom lies at a depth of 0.0 Å for Ge and 0.3 Å for S", "hse06_gap_eV": 1.69, "r2scan_rvv10_gap_without_spin_orbit_coupling_eV": 1.3, "spin_orbit_coupling_included": true, "bare_ionisation_energy_eV": 5.16, "bare_electron_affinity_eV": 3.47}, "film": {"formula": "Te2SO7", "space_group": "Pmn2_1", "lattice_lengths_A": [8.824, 6.931, 4.598], "face": "(110)", "cells_in_the_ending": 1, "outer_planes_before_relaxing": "O₂, O at 0.5 Å, TeS at 1.0 Å, TeO₂ at 1.6 Å", "on_the_relaxed_bare_face": "each element's outermost atom lies at a depth of 0.0 Å for O, 0.9 Å for Te and 1.3 Å for S", "note": "The lattice lengths are the unstrained crystal's, and the bare levels the strained film's.", "hse06_gap_eV": 4.83, "r2scan_rvv10_gap_without_spin_orbit_coupling_eV": 4.11, "spin_orbit_coupling_included": true, "bare_ionisation_energy_eV": 8.38, "bare_electron_affinity_eV": 3.55}, "fit": "1 cell of Te₂SO₇(110) on 3 of GeS(100), with [001] along [001], in 47.6 Å² and 140 atoms; the film is strained by −3.7% and −4.1% in the plane and +1.8% along its normal", "values": {"valence_offset_eV": -2.66, "conduction_offset_eV": 0.48, "work_of_separation_J_per_m2": 0.33, "shortest_distance_across_A": 2.14, "interface_dipole_eV": 0.56, "alignment": "straddling (type I), with the lower conduction edge in GeS and the higher valence edge in GeS"}, "standard_errors": {}, "definitions": {"valence_offset_eV": "The film's valence edge less the substrate's.", "conduction_offset_eV": "The film's conduction edge less the substrate's.", "work_of_separation_J_per_m2": "The energy to part the interface into two relaxed slabs, with the film still strained.", "shortest_distance_across_A": "The shortest distance between an atom of the substrate and one of the film.", "interface_dipole_eV": "How far joining raises the film's levels against the substrate's, from where a common vacuum level puts them."}, "search": ["the learned potential PET-MAD, with D3's dispersion, relaxed 32 placings, and has a work of separation of 0.36 J/m² for this one", "GeS ends, before relaxing and in one cell of its face, in GeS, GeS at 2.5 Å", "Te₂SO₇ ends, before relaxing and in one cell of its face, in O₂, O at 0.5 Å, TeS at 1.0 Å, TeO₂ at 1.6 Å"], "other_endings": [], "bonding": "shortest distance across 2.14 Å (O–Ge, the film's atom first); contacts within 1.17 times their covalent radii and 0.7 Å of both atoms' shortest: O–Ge 2.1 per nm² at 2.14 Å", "structure": {"cell_A": [[0.0, 4.409, 0.0], [-10.806, 0.0, 0.0], [0.0, 0.0, 61.44]], "symbols": "Ge S S Ge Ge S S Ge Ge S S Ge Ge S S Ge Ge S S Ge Ge S S Ge Ge S S Ge Ge S S Ge Ge S S Ge Ge S S Ge Ge S S Ge Ge S S Ge Ge S S Ge Ge S S Ge Ge S S Ge O O O Te S O Te O O O O O O Te O S Te O O O O O O Te S O Te O O O O O O Te O S Te O O O O O O Te S O Te O O O O O O Te O S Te O O O O O O Te S O Te O O O O O O Te O S Te O O O", "substrate_atoms": 60, "positions_from_the_learned_potential_A": [[-4.5, 2.65, 6.81], [-6.3, 4.25, 7.12], [-4.5, 2.06, 9.15], [-6.3, 0.46, 9.45], [-4.5, 3.83, 12.17], [-6.3, 2.24, 12.47], [-4.5, 0.03, 14.54], [-6.3, 1.63, 14.83], [-4.5, 2.78, 17.43], [-6.3, 4.38, 17.73], [-4.5, 2.17, 19.8], [-6.3, 0.58, 20.09], [-4.5, 3.83, 22.69], [-6.3, 2.24, 22.99], [-4.5, 0.03, 25.06], [-6.3, 1.63, 25.35], [-4.58, 2.78, 27.98], [-6.31, 4.34, 28.34], [-4.47, 2.2, 30.33], [-6.27, 0.9, 31.11], [-0.9, 2.65, 6.81], [-2.7, 4.25, 7.12], [-0.9, 2.06, 9.15], [-2.7, 0.46, 9.45], [-0.9, 3.83, 12.17], [-2.7, 2.24, 12.47], [-0.9, 0.03, 14.54], [-2.7, 1.63, 14.83], [-0.9, 2.78, 17.43], [-2.7, 4.38, 17.73], [-0.9, 2.17, 19.8], [-2.7, 0.58, 20.09], [-0.9, 3.83, 22.69], [-2.7, 2.24, 22.99], [-0.9, 0.03, 25.06], [-2.7, 1.63, 25.35], [-0.87, 2.77, 28.06], [-2.7, 4.36, 28.23], [-0.91, 2.16, 30.39], [-2.72, 0.52, 30.59], [-8.11, 2.65, 6.81], [-9.9, 4.25, 7.12], [-8.1, 2.06, 9.15], [-9.9, 0.46, 9.45], [-8.1, 3.83, 12.17], [-9.91, 2.24, 12.47], [-8.1, 0.03, 14.54], [-9.91, 1.63, 14.83], [-8.1, 2.78, 17.43], [-9.91, 4.38, 17.73], [-8.1, 2.17, 19.8], [-9.91, 0.58, 20.09], [-8.1, 3.83, 22.69], [-9.91, 2.24, 22.99], [-8.1, 0.03, 25.06], [-9.91, 1.63, 25.35], [-8.04, 2.78, 28.07], [-9.88, 4.37, 28.37], [-8.12, 2.22, 30.47], [-9.9, 0.56, 30.71], [-3.49, 1.16, 54.35], [-0.98, 3.98, 54.63], [-5.36, 2.64, 54.06], [-1.08, 1.13, 53.78], [-4.32, 1.84, 53.37], [-10.06, 0.93, 53.04], [-6.89, 3.9, 52.93], [-7.89, 2.27, 53.01], [-5.01, 0.84, 52.49], [-3.49, 2.68, 52.48], [-1.8, 0.52, 51.82], [-0.39, 3.0, 51.73], [-8.14, 0.06, 51.49], [-9.14, 1.69, 51.55], [-6.02, 3.18, 51.35], [-0.93, 4.08, 50.9], [-4.33, 3.69, 50.57], [-10.65, 0.48, 50.31], [-4.28, 1.94, 49.79], [-1.78, 3.6, 49.81], [-7.72, 1.31, 48.94], [-5.34, 4.14, 48.85], [-9.62, 2.66, 48.46], [-5.25, 1.48, 48.07], [-8.54, 1.85, 47.85], [-3.51, 1.01, 47.41], [-0.35, 3.77, 47.28], [-1.16, 2.02, 47.23], [-9.15, 0.78, 47.03], [-7.71, 2.7, 46.96], [-6.0, 0.44, 46.15], [-4.52, 2.97, 46.06], [-1.79, 4.2, 45.95], [-2.51, 1.55, 45.85], [-10.2, 3.22, 45.71], [-5.15, 4.02, 45.25], [-8.47, 3.73, 45.0], [-4.09, 0.45, 44.63], [-8.46, 1.96, 44.26], [-6.0, 3.47, 44.18], [-1.04, 1.31, 43.38], [-9.46, 4.14, 43.3], [-2.94, 2.66, 42.91], [-9.37, 1.48, 42.52], [-1.86, 1.85, 42.3], [-7.63, 1.01, 41.86], [-4.48, 3.77, 41.73], [-5.28, 2.02, 41.68], [-2.47, 0.78, 41.48], [-1.02, 2.7, 41.41], [-10.12, 0.44, 40.6], [-8.64, 2.97, 40.51], [-5.92, 4.2, 40.39], [-6.63, 1.55, 40.29], [-3.52, 3.22, 40.16], [-9.27, 4.02, 39.7], [-1.78, 3.73, 39.45], [-8.21, 0.45, 39.08], [-1.78, 1.96, 38.71], [-10.12, 3.47, 38.63], [-5.32, 1.32, 37.59], [-2.81, 4.17, 37.75], [-7.24, 2.68, 37.14], [-2.76, 1.52, 37.0], [-6.17, 1.85, 36.53], [-1.08, 0.98, 36.18], [-8.77, 3.87, 35.98], [-9.71, 2.2, 35.99], [-6.76, 0.8, 35.68], [-5.31, 2.72, 35.62], [-3.65, 0.48, 35.07], [-2.09, 3.06, 35.06], [-10.06, 0.0, 34.51], [-0.21, 1.66, 34.59], [-7.85, 3.19, 34.42], [-2.81, 4.04, 34.2], [-6.04, 3.48, 33.73], [-1.8, 0.45, 33.48], [-6.14, 1.83, 32.9], [-3.66, 3.34, 33.24]], "relaxed_positions_A": [[-4.5, 2.65, 6.81], [-6.3, 4.25, 7.12], [-4.5, 2.06, 9.15], [-6.3, 0.46, 9.45], [-4.5, 3.83, 12.17], [-6.3, 2.24, 12.47], [-4.5, 0.03, 14.54], [-6.3, 1.63, 14.83], [-4.5, 2.78, 17.43], [-6.3, 4.38, 17.73], [-4.5, 2.17, 19.8], [-6.3, 0.58, 20.09], [-4.5, 3.83, 22.69], [-6.3, 2.24, 22.99], [-4.5, 0.03, 25.06], [-6.3, 1.63, 25.35], [-4.57, 2.78, 27.92], [-6.32, 4.33, 28.43], [-4.45, 2.15, 30.27], [-6.27, 0.82, 30.9], [-0.9, 2.65, 6.81], [-2.7, 4.25, 7.12], [-0.9, 2.06, 9.15], [-2.7, 0.46, 9.45], [-0.9, 3.83, 12.17], [-2.7, 2.24, 12.47], [-0.9, 0.03, 14.54], [-2.7, 1.63, 14.83], [-0.9, 2.78, 17.43], [-2.7, 4.38, 17.73], [-0.9, 2.17, 19.8], [-2.7, 0.58, 20.09], [-0.9, 3.83, 22.69], [-2.7, 2.24, 22.99], [-0.9, 0.03, 25.06], [-2.7, 1.63, 25.35], [-0.88, 2.73, 27.99], [-2.69, 4.33, 28.17], [-0.91, 2.13, 30.35], [-2.7, 0.47, 30.52], [-8.11, 2.65, 6.81], [-9.9, 4.25, 7.12], [-8.1, 2.06, 9.15], [-9.9, 0.46, 9.45], [-8.1, 3.83, 12.17], [-9.91, 2.24, 12.47], [-8.1, 0.03, 14.54], [-9.91, 1.63, 14.83], [-8.1, 2.78, 17.43], [-9.91, 4.38, 17.73], [-8.1, 2.17, 19.8], [-9.91, 0.58, 20.09], [-8.1, 3.83, 22.69], [-9.91, 2.24, 22.99], [-8.1, 0.03, 25.06], [-9.91, 1.63, 25.35], [-8.06, 2.76, 28.04], [-9.89, 4.34, 28.32], [-8.14, 2.15, 30.44], [-9.94, 0.51, 30.65], [-3.48, 1.25, 54.15], [-0.97, 4.06, 54.43], [-5.35, 2.73, 53.86], [-1.08, 1.22, 53.58], [-4.31, 1.92, 53.17], [-10.05, 1.01, 52.84], [-6.88, 3.98, 52.73], [-7.88, 2.35, 52.81], [-5.0, 0.93, 52.29], [-3.48, 2.77, 52.28], [-1.79, 0.61, 51.62], [-0.39, 3.08, 51.53], [-8.13, 0.14, 51.29], [-9.13, 1.77, 51.35], [-6.01, 3.27, 51.15], [-0.92, 4.16, 50.7], [-4.32, 3.77, 50.37], [-10.64, 0.57, 50.11], [-4.28, 2.02, 49.59], [-1.78, 3.68, 49.61], [-7.72, 1.39, 48.73], [-5.33, 4.23, 48.65], [-9.62, 2.74, 48.26], [-5.24, 1.57, 47.87], [-8.53, 1.93, 47.65], [-3.5, 1.1, 47.21], [-0.35, 3.85, 47.08], [-1.15, 2.1, 47.03], [-9.14, 0.87, 46.83], [-7.7, 2.78, 46.76], [-5.99, 0.52, 45.95], [-4.52, 3.06, 45.86], [-1.79, 4.28, 45.75], [-2.5, 1.64, 45.64], [-10.19, 3.3, 45.51], [-5.14, 4.11, 45.05], [-8.46, 3.81, 44.8], [-4.08, 0.53, 44.43], [-8.45, 2.04, 44.06], [-5.99, 3.55, 43.98], [-1.03, 1.39, 43.18], [-9.46, 4.23, 43.1], [-2.93, 2.74, 42.71], [-9.36, 1.57, 42.32], [-1.85, 1.93, 42.1], [-7.63, 1.1, 41.66], [-4.47, 3.85, 41.53], [-5.28, 2.1, 41.48], [-2.46, 0.87, 41.28], [-1.02, 2.78, 41.21], [-10.11, 0.52, 40.4], [-8.64, 3.06, 40.31], [-5.91, 4.28, 40.19], [-6.62, 1.64, 40.09], [-3.51, 3.3, 39.96], [-9.27, 4.11, 39.49], [-1.78, 3.81, 39.25], [-8.21, 0.53, 38.88], [-1.77, 2.04, 38.51], [-10.11, 3.55, 38.43], [-5.3, 1.38, 37.49], [-2.77, 4.25, 37.56], [-7.19, 2.76, 36.99], [-2.73, 1.59, 36.8], [-6.1, 1.93, 36.4], [-1.02, 1.11, 36.03], [-8.67, 3.95, 35.79], [-9.59, 2.26, 35.79], [-6.69, 0.89, 35.54], [-5.23, 2.78, 35.53], [-3.58, 0.56, 34.89], [-2.0, 3.15, 34.9], [-10.03, 0.06, 34.38], [-0.12, 1.74, 34.44], [-7.8, 3.33, 34.2], [-2.73, 4.11, 34.02], [-6.0, 3.57, 33.46], [-1.72, 0.53, 33.31], [-6.12, 1.88, 32.76], [-3.57, 3.4, 33.06]], "largest_force_eV_per_A": 0.088}, "notes_on_the_results": {"warnings": ["The slab of Te₂SO₇ carries a field, by which its levels are put 0.18 eV lower at the interface than in its middle. The values are less sure for that."]}, "run_times": ["structure search with the learned potential PET-MAD and D3 (140 atoms): 535 s on 16 vCPUs (AMD EPYC).", "r²SCAN+rVV10 potentials and edges of a bulk crystal in our DFT code, 2 runs (8 to 20 atoms): 6 to 8 s each on 16 vCPUs (AMD EPYC, Intel Xeon).", "HSE06 band edges of a bulk crystal in our DFT code, 2 runs (8 to 20 atoms): 6 to 12 s each on 16 vCPUs (AMD EPYC, Intel Xeon).", "r²SCAN+rVV10 relaxation of a slab in our DFT code, 4 runs (60 to 140 atoms): 62 to 1,471 s each on 16 vCPUs (AMD EPYC, Intel Xeon).", "r²SCAN+rVV10 single point of a slab in our DFT code, 3 runs (60 to 140 atoms): 75 to 146 s each on 16 vCPUs (Intel Xeon)."]}